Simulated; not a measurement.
{"property": "migration barrier, by several methods", "host": "GaP", "host_structure": "zinc-blende", "defect": "interstitial Hf", "charge": 4, "unpaired_electrons": 0, "definition": "The highest point of the lowest path that was found on which the guest can travel without end in at least one direction, counted from the defect's lowest form (a form is a relaxed local minimum), at a fixed charge and spin. As for diffusion in equilibrium, the path needn't pass through that form, though a guest that starts there has to get out of it first. The guest may take a host atom's site while that atom stays beside it (within 3.3 Å for the lowest form, unless the path has a lower one, and about 4.7 Å on the way, or 0.3 Å more in the larger cell). It leaves out the energy to form the defect, and any trapping at others. That path is r²SCAN's, for travel in all three dimensions. A rough first look in r²SCAN tried the charges +4, +3, +2, +1 and 0. This one was taken as the lowest of those over part of the gap. It needn't be the stable one at a given Fermi level.", "in_every_method": "The structures are r²SCAN's, in fixed supercells on the host's r²SCAN lattice, and the other methods' values are at those. A method shares the doubts of those that it builds on. There is no zero-point, thermal or spin–orbit term, and the two functionals have no added dispersion term. The values are for supercells with no spin polarisation, and a state with opposite moments on two parts of the defect can be lower. A charged cell has a uniform background, and no correction, which would nearly cancel in a barrier.", "check_against_measurements": "The measured barriers were of guests and vacancies, mostly in silicon, all under 2.1 eV, and none of a halogen. RPA+ and CCSD(T) came no nearer than r²SCAN. The search can miss a lower form or path, which no later method would mend, and a measured barrier can include trapping or be along a harder direction.", "methods": [{"method": "r²SCAN", "program": "dft", "how": "Plane-wave PAW DFT, on the host's r²SCAN lattice, with the supercell fixed and all atoms free. Forms were relaxed from many starts and joined by climbing-image elastic bands, in r²SCAN at 420 eV, in 64 sites with 2×2×2 k-points. The search then went on from its low forms and hops in 216 sites with one mean-value k-point. In all it took 64 relaxations and 38 bands in r²SCAN. r²SCAN's barrier is from single points on the deciding structures, at 520 eV with 2×2×2 k-points. Those runs were made earlier, and aren't among the times below.", "known_error": "It missed 20 measured barriers in covalent semiconductors by 0.11 eV on average (at worst 0.75 too low).", "barrier_eV": 2.31}, {"method": "HSE06", "program": "dft", "how": "r²SCAN's value, plus the change from r²SCAN to HSE06 in self-consistent single points, in 64 sites at 520 eV with 2×2×2 k-points.", "known_error": "It missed 20 measured barriers in covalent semiconductors by 0.14 eV on average (at worst 0.76 too low).", "barrier_eV": 2.4}, {"method": "RPA+ on r²SCAN's orbitals", "program": "dft", "how": "r²SCAN's value, plus the change from r²SCAN to exact exchange with random-phase correlation and a local short-range correction, evaluated once on r²SCAN's orbitals. That is for the whole cell of 64 sites at 500 eV, without the cores' correlation, at the one k-point (½, ½, 0).", "known_error": "It missed 19 measured barriers in covalent semiconductors by 0.11 eV on average (at worst 0.78 too low). Another k-point moved its change by up to 0.24 eV in a test with a small gap, and by 0.03 or less in four others.", "barrier_eV": 2.4, "each_run_with_its_scf": ["15.5 minutes on 32 vCPUs, with 19 GiB", "15.6 minutes on 32 vCPUs, with 19 GiB"]}, {"method": "RPA+ on HSE06's orbitals", "program": "dft", "how": "HSE06's value, plus the change from HSE06 to exact exchange with random-phase correlation and a local short-range correction, evaluated once on HSE06's orbitals. That is for the whole cell of 64 sites at 500 eV, without the cores' correlation, at the one k-point (½, ½, 0).", "known_error": "It missed 20 measured barriers in covalent semiconductors by 0.11 eV on average (at worst 0.77 too low). Other k-points moved its change by up to 0.05 eV in five hops in Si and Ge.", "barrier_eV": 2.4, "each_run_with_its_scf": ["21.9 minutes on 32 vCPUs, with 24 GiB", "21.9 minutes on 32 vCPUs, with 24 GiB"]}, {"method": "CCSD(T) embedded in RPA+", "program": "dft", "how": "The value in RPA+ on HSE06's orbitals, plus the change when coupled cluster with singles, doubles and perturbative triples replaces it for 84 electrons on and around 1 Hf, 4 P and 3 Ga, in the same cell and at the same k-point. It keeps about 8 to 11 virtual natural orbitals for each occupied one, with an MP2 correction for more. The rest of the crystal stays in RPA+.", "known_error": "It missed 20 measured barriers in covalent semiconductors by 0.11 eV on average (at worst 0.73 too low). A larger region or more virtual orbitals moved it by up to 0.03 eV in five simple closed-shell hops.", "doubts": ["Some of these results are doubtful; see the notes after them."], "barrier_eV": 2.47, "each_run_with_its_scf_and_rpa": ["70.1 minutes on 60 vCPUs, with 52 GiB", "90.7 minutes on 60 vCPUs, with 52 GiB"], "notes_on_the_results": {"doubts": ["The region's orbitals weren't clearly set apart from the rest in both structures, so the two regions may not be alike."]}}], "warnings_in_those_runs": {"correlation_precision": "With these settings, the correlated method runs partly below double precision."}, "structures": {"about": "r²SCAN's places in the smaller cell, in Å, of the atoms near the change, at the minimum and then at the saddle, where like atoms are paired by nearness. The saddle needn't lie beside the minimum, so the arrows needn't show a single hop, and an atom's periodic image may be nearer to the guest than the place that is shown. A star marks CCSD(T)'s region.", "unit_cell_ang": [[5.451, 0.0, 0.0], [0.0, 5.451, 0.0], [0.0, 0.0, 5.451]], "supercell_ang": [[0.0, 0.0, 10.902], [10.902, 0.0, 0.0], [0.0, 10.902, 0.0]], "atoms": ["Hf* 0.00 0.00 0.00 → -0.66 0.65 0.66", "P* 1.41 1.40 1.41 → 1.51 1.43 1.44", "P* -1.41 -1.41 1.40 → -1.44 -1.51 1.44", "P* -1.41 1.41 -1.41 → -1.44 1.43 -1.51", "P* 1.41 -1.41 -1.40 → 1.29 -1.30 -1.29", "Ga* -2.94 0.00 0.00 → -3.12 -0.12 -0.12", "Ga* 0.00 2.94 0.00 → 0.12 3.12 -0.12", "Ga* 0.00 0.00 2.94 → 0.12 -0.12 3.12", "Ga 0.00 0.00 -2.94 → 0.01 -0.01 -2.80", "Ga 2.94 0.00 0.00 → 2.80 -0.01 -0.01", "Ga 0.00 -2.94 0.00 → 0.01 -2.80 -0.01"]}, "run_times": ["r²SCAN single point, in the DFT code, 2 runs (65 atoms): 20 to 23 s each on 16 vCPUs (AMD EPYC).", "HSE06 single point, in the DFT code, 2 runs (65 atoms): 83 to 119 s each on 16 vCPUs (AMD EPYC).", "RPA+ single point on r²SCAN's orbitals, in the DFT code, 2 runs (65 atoms): 930 to 939 s each on 32 vCPUs (AMD EPYC).", "RPA+ single point on HSE06's orbitals, in the DFT code, 2 runs (65 atoms): 1,314 to 1,316 s each on 32 vCPUs (AMD EPYC).", "CCSD(T) within RPA+ single point on HSE06's orbitals, in the DFT code, 2 runs (65 atoms): 4,207 to 5,443 s each on 60 vCPUs (AMD EPYC, Intel Xeon)."]}